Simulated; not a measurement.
{"series": "Adsorption of light diatomic gases on a free monolayer of MoS₂", "what_changes": "the molecule", "about": "These values are gathered from the members' own records, and the series may have further members that aren't given here. A pair of members is compared in the methods that have both. The methods disagree on it if two put it in opposite orders, each by more than any stated margin, and it's otherwise too close to tell if one is within that margin. Signs are counted likewise. A percentage is null where the mean size is within the margin. Agreement between methods doesn't show that they're right.", "quantities": [{"quantity": "adsorption energy, in eV", "methods_and_checks": ["Plane-wave PAW DFT, with one adsorbate in a periodic slab's cell. A learned potential proposed the poses, r²SCAN+rVV10 relaxed the best, and the other functionals took its lowest structure, which they relaxed again on metals and left as it was elsewhere, so another form may be lower in them. Each value is for the lowest structure found in which the adsorbate stays whole, counted from the clean slab and the free adsorbate, and is negative for binding. A member that reacted in every start, or in effect in its lowest structure, is missing. Reactions weren't searched for and no barrier was calculated, so a member with no remark on a lower product may be only metastable too. Members can also differ in their cell, as each one's coverage shows, and unlike surfaces in their slab's thickness and in how fully they're ended."], "members": [{"member": "H2", "note": "0.7 per nm²; no bond to the surface; its class is unchecked against measurements", "r²SCAN+rVV10": -0.03, "rev-vdW-DF2": -0.04, "RPBE-D3": -0.06, "HSE06-D3": -0.06, "ωB97M-V": -0.05}, {"member": "N2", "note": "0.7 per nm²; no bond to the surface; its class is unchecked against measurements", "r²SCAN+rVV10": -0.09, "rev-vdW-DF2": -0.09, "RPBE-D3": -0.11, "HSE06-D3": -0.14, "ωB97M-V": -0.11}, {"member": "CO", "note": "0.7 per nm²; no bond to the surface; its class is unchecked against measurements", "r²SCAN+rVV10": -0.1, "rev-vdW-DF2": -0.1, "RPBE-D3": -0.13, "HSE06-D3": -0.16, "ωB97M-V": -0.12}, {"member": "NO", "note": "0.7 per nm²; no bond to the surface; its class is unchecked against measurements", "r²SCAN+rVV10": -0.13, "rev-vdW-DF2": -0.14, "RPBE-D3": -0.13, "HSE06-D3": -0.14, "ωB97M-V": -0.12}, {"member": "O2", "note": "0.7 per nm²; no bond to the surface; its class is unchecked against measurements", "r²SCAN+rVV10": -0.11, "rev-vdW-DF2": -0.09, "RPBE-D3": -0.09, "HSE06-D3": -0.11, "ωB97M-V": -0.11}], "agreement": {"margin": 0.05, "all methods": {"on_each_member's_sign": {"agree": 4, "disagree": 0, "too_close_to_tell": 1}, "on_each_pair's_order": {"agree": 2, "disagree": 0, "too_close_to_tell": 8}}, "rev-vdW-DF2 against r²SCAN+rVV10": {"on_each_member's_sign": {"agree": 4, "disagree": 0, "too_close_to_tell": 1}, "on_each_pair's_order": {"agree": 2, "disagree": 0, "too_close_to_tell": 8}, "mean_difference": 0.0, "mean_absolute_difference_as_percent_of_the_mean_size": 8.7, "mean_absolute_difference_in_changes_between_members_as_percent_of_their_mean_size": null}, "RPBE-D3 against r²SCAN+rVV10": {"on_each_member's_sign": {"agree": 4, "disagree": 0, "too_close_to_tell": 1}, "on_each_pair's_order": {"agree": 2, "disagree": 0, "too_close_to_tell": 8}, "mean_difference": -0.012, "mean_absolute_difference_as_percent_of_the_mean_size": 21.7, "mean_absolute_difference_in_changes_between_members_as_percent_of_their_mean_size": null}, "HSE06-D3 against r²SCAN+rVV10": {"on_each_member's_sign": {"agree": 4, "disagree": 0, "too_close_to_tell": 1}, "on_each_pair's_order": {"agree": 3, "disagree": 0, "too_close_to_tell": 7}, "mean_difference": -0.03, "mean_absolute_difference_as_percent_of_the_mean_size": 32.6, "mean_absolute_difference_in_changes_between_members_as_percent_of_their_mean_size": null}, "ωB97M-V against r²SCAN+rVV10": {"on_each_member's_sign": {"agree": 4, "disagree": 0, "too_close_to_tell": 1}, "on_each_pair's_order": {"agree": 4, "disagree": 0, "too_close_to_tell": 6}, "mean_difference": -0.01, "mean_absolute_difference_as_percent_of_the_mean_size": 15.2, "mean_absolute_difference_in_changes_between_members_as_percent_of_their_mean_size": null}}}]}